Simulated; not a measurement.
{"title": "Hf dissolved in ordered Ti₂CN", "series": ["Guests in ordered Ti₂CN, on the Ti site", "Hf in conducting nitrides, on a metal's site"], "method": "Plane-wave PAW DFT in our DFT code, in a neutral periodic cell of the ideal crystal, of fixed size, at 0 K, with no zero-point energy or spin–orbit coupling. The learned potential PET-OMat-S 1.0 proposed starting structures, and gives none of the values. r²SCAN relaxed them with quicker settings: a 2×2×2 k-mesh, a smearing of 0.2 eV, coarser grids, larger cores for a host's late metals, and plane waves that fade out around 390 eV. r²SCAN's energies are single points at those structures, on a 6×6×6 mesh (interpolated from a coarser one) with that cutoff at 510 eV and a search for lower electronic and magnetic states, and are extrapolated from a smearing of 0.1 eV to none. PBEsol, RPBE and optB86b-vdW gave single points on the coarse mesh, with spin only where r²SCAN has moments and with those structures stretched to each one's own lattice, and take r²SCAN's correction for the mesh.", "definitions": "A solution energy is that of putting one guest atom in the crystal, and is positive where that costs energy. The guest comes from hexagonal close-packed Hf. A removed host atom joins its own pure element (hexagonal close-packed Ti; diamond; N₂ gas), so energies for different sites aren't for one equilibrium. A relaxation volume is by how much the defect would swell the crystal at a fixed shape (which the bulk modulus also assumes), from the cell's pressure. The strain energy is roughly what that swelling would take off the solution energy, and hasn't been taken off.", "known_errors": "These solution energies haven't been checked against measurements. In tests, a final mesh 1.6 times as dense moved 9 solution energies by 0.03 eV on average (0.9% of their size, and 0.06 eV at most). Cells of twice the size moved 15 solution energies by 0.05 eV on average (1.4% of their size, and 0.19 eV at most). VASP in our DFT code's place moved 9 solution energies by 0.01 eV on average (0.3% of their size, and 0.03 eV at most).", "host": {"name": "ordered Ti₂CN", "structure": "rock salt with C and N in the γ-LiFeO₂ order, as a model of the random alloy", "space_group": "I4_1/amd (141)", "r²SCAN lattice constants, Å": [4.272, 4.272, 8.582], "r²SCAN bulk modulus, GPa": 280, "supercell": "128 sites, at least 12.08 Å from their images", "formation energy, eV per atom": {"r²SCAN": -1.54, "PBEsol": -1.47, "RPBE": -1.24, "optB86b-vdW": -1.49}, "r²SCAN mean Bader charges, e": {"Ti": 1.83, "C": -1.9, "N": -1.76}}, "sites": {"on the Ti site": {"solution energy, eV": {"against pure Ti": {"r²SCAN": 0.29, "PBEsol": 0.34, "RPBE": 0.27, "optB86b-vdW": 0.32}}, "agreement": "r²SCAN, PBEsol, RPBE and optB86b-vdW put it from 0.27 to 0.34 eV, a spread of 24% of r²SCAN's value.", "in r²SCAN": {"guest's nearest atoms' distances, Å": {"N": [2.18, 2.18, 2.18], "C": [2.19, 2.19, 2.21]}, "guest's Bader charge, e": 2.11, "guest's Bader volume, Å³": 10.1, "guest's moment, μB": 0.0, "relaxation volume, Å³": 5.2, "those distances in the perfect crystal, Å": {"C": [2.12, 2.14, 2.14], "N": [2.14, 2.14, 2.17]}, "guest's distance from the site, Å": 0.03, "largest move of a host atom, Å": 0.06, "strain energy of the fixed cell, eV": 0.02, "atoms around the guest (x y z from it, Å)": "N -2.18 0.00 0.01; N 2.18 0.00 0.01; N 0.00 0.00 -2.18; C 0.00 -2.19 0.01; C 0.00 2.19 0.01; C 0.00 0.00 2.21; Ti 0.00 -2.15 2.15; Ti 0.00 2.15 2.15; Ti 0.00 -2.17 -2.13; Ti 0.00 2.17 -2.13; Ti -2.15 -2.17 -0.02; Ti 2.15 -2.17 -0.02; Ti -2.15 2.17 -0.02; Ti 2.15 2.17 -0.02; Ti -2.16 0.00 -2.18; Ti 2.16 0.00 -2.18; Ti 2.14 0.00 2.20; Ti -2.14 0.00 2.20"}}}, "run_times": ["r²SCAN relaxation of the perfect supercell, in our DFT code (128 atoms): 63 s on 16 vCPUs (AMD EPYC).", "r²SCAN single points at the full cutoff, on the fine mesh with a search for lower electronic states, and on the coarse mesh, in our DFT code (128 atoms): 909 s on 16 vCPUs (AMD EPYC).", "single points in PBEsol, RPBE, optB86b-vdW, in our DFT code (128 atoms): 143 s on 8 vCPUs (AMD EPYC).", "relaxations of a reference crystal or molecule in each functional, in our DFT code, 10 runs (2 to 8 atoms): 5 to 119 s each on 8 vCPUs (AMD EPYC).", "a search for single sites' forms with the learned potential PET-OMat-S 1.0, which only proposes structures (128 atoms): 80 s on 4 vCPUs (AMD EPYC).", "r²SCAN relaxations of one site, in our DFT code (128 atoms): 103 s on 8 vCPUs (AMD EPYC 9755).", "r²SCAN single points at the full cutoff, on the fine mesh with a search for lower electronic states, and on the coarse mesh, in our DFT code (128 atoms): 39 s on one H100.", "single points in PBEsol, RPBE, optB86b-vdW, in our DFT code (128 atoms): 14 s on one H100."]}